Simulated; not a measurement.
{"reaction": "Al(CH3)2Cl + OH → Al(CH2)(CH3)Cl + H2O", "what": "Abstraction in the gas: OH takes H from C.", "about": "One reaction of two uncharged molecules in the gas. The first is a precursor for atomic layer or chemical vapour deposition, a fragment of one or the product of its earlier exchanges, and the other a co-reactant, etchant, by-product or radical that it may meet. Such reactions run where doses overlap, and are only analogues of those on a surface. The reaction was listed by rule, so the same pair may react faster in another way, and its molecules may never have been made. Each is taken as a monomer, though some, such as BH3 and many of Al's, dimerise. Formulas show which atoms are joined, and no multiple bonds.", "method": {"program": "PySCF 2.15.1, in Gaussian basis sets with density fitting. Elements beyond Kr have scalar-relativistic core potentials, and lighter ones no relativity.", "search": "The learned potential OrbMol-v2 searched each molecule's shapes, conformers and spins. It sought the path from random guesses with the bonds half made, and by drawing the free molecules together, and followed each saddle down on both sides. Isomers of one complex are taken to interconvert freely.", "structures": "The lowest few forms of each molecule and the lowest path's saddles were relaxed in ωB97X-D3(BJ), in def2-TZVP with def2-SVP on C and H. So were that path's intermediates, and the reactants' complex and the deepest one where the potential binds them by over 34 kJ/mol, in one whole spin. That functional also gave the harmonic vibrations (by finite differences), the dipoles, the Mayer bond orders and the Hirshfeld charges, whose free atoms are spherical, spin-restricted Hartree–Fock ones.", "energies": "Single points on those structures in def2-TZVPD, with no counterpoise correction. ωB97M-V is the main method, and each molecule has the spin that is lowest in it. Open shells are unrestricted, and so is a singlet saddle, pair's complex or molecule with a partly filled d shell, where ωB97X-D3(BJ) finds that lower. Those states were tested for stability only in that functional, from which the others start. The d⁰ molecules of Cr, Ru and Os were tested too, unless a doubt says otherwise, but are taken as open shells only where all four functionals prefer that by 8 kJ/mol or more, since exact exchange favours it. Other singlet molecules are restricted and untested. r²SCAN has no exact exchange, and usually puts barriers too low. Spin–orbit coupling is left out, but for the levels of free O, OH and halogen atoms, which are from separate first-order PBE0 runs in our DFT code.", "CCSD(T)": "On restricted Hartree–Fock orbitals with a frozen core, in def2-TZVPP, plus MP2's change on going to def2-QZVPP. It isn't extrapolated to a complete basis. Transition metals' outer s and p shells, and the d shells of Ga to Br and In to I, are correlated in these valence bases with no counterpoise correction, which overbinds their saddles and complexes (by up to 26 kJ/mol, or 39%, in a few tests in MP2).", "thermal_terms": "Ideal gases at 1 bar, of rigid rotors with unscaled harmonic vibrations, each in one conformer. The entropy of modes under about 100 cm⁻¹ is damped by Grimme's formula. All the methods share these terms.", "rates": "Transition-state theory from the free reactants over each saddle, with Eckart's tunnelling. That is in series with their meeting, as hard spheres 5 Å across, and with the products' parting, by detailed balance with such a meeting (or for a single product, with its falling apart at kT/h). They're forward rates, in the limit of high pressure, with any complex in a steady state. An error of 10 kJ/mol changes one eightfold at 300 °C. The shared entropies' error can be tenfold too, and isn't in the spread."}, "known_errors": ["Against measurements on small molecules, ωB97M-V missed three of our five marks. Its reaction enthalpies are off by 7 kJ/mol on average (8%) in 27 cases with no transition metal, which passed, and by 20 (24%) in 14 with one, which missed. Its 16 rates of abstraction are off threefold on average, which passed. Its 12 other rates are off twentyfold, and their changes between like cases by 106%, which missed. The worst are its only two of transition metals: Ti(NMe2)4 with NH3 is ten million times too slow, for no known reason, and Fe(CO)4 with H2, which changes spin, 20,000 times too fast. Its 20 activation energies are off by 7 kJ/mol (42%), which missed. In that order CCSD(T), which lacks that Ti case, is off by 6%, 16%, elevenfold, eightfold and 21%. Four more cases have no calculated rate. Nearly all the rates are of silanes and germanes, and none is of Mo, W, Ru, Rh or Ir, nor of an exchange between centres, a silylation, an addition to an oxo or a transfer of O.", "In 47 random cases with a rate, most of them small, a separate search from other random starts gave one over ten times higher in 1 (2%), by 300,000 times, and over ten times lower in 2.", "DFT refines only the potential's lowest saddle for a stage, unless that fails. "], "molecules": {"Al(CH3)2Cl": {"spin": "singlet", "reacting_bonds": ["C–H 1.10 Å, order 0.93"], "charges_e": ["Al +0.58", "C -0.31"], "dipole_D": 2.18, "symmetry_number": 2}, "OH": {"spin": "doublet", "dipole_D": 1.75, "symmetry_number": 1}, "Al(CH2)(CH3)Cl": {"spin": "doublet", "charges_e": ["Al +0.55"], "dipole_D": 2.24, "symmetry_number": 1}, "H2O": {"spin": "singlet", "reacting_bonds": ["O–H 0.96 Å, order 1.00"], "dipole_D": 2.05, "symmetry_number": 2}}, "reaction_enthalpy_at_298_K_kJ_mol": {"ωB97M-V": -75.7, "PW6B95-D3(BJ)": -74.1, "PBE0-D3(BJ)": -75.7, "r²SCAN-D4": -81.5, "CCSD(T)": -83.7, "range": "9.6 kJ/mol, 12% of their mean size", "signs": "agree"}, "of_which_zero_point_kJ_mol": 1.0, "reaction_entropy_at_298_K_J_mol_K": 4.5, "ωB97M-V_reaction_free_energy_at_1_bar_kJ_mol": {"100 °C": -77.8, "200 °C": -78.9, "300 °C": -80.0, "400 °C": -81.2}, "paths": [{"whole_spin": "doublet", "tries": 336, "path": "The lowest found. A lower one may exist.", "stages": [{"saddle_between": "the reactants' complex and the products' complex, by descents in DFT", "imaginary_mode_cm-1": "1271i", "enthalpy_over_the_free_reactants_at_298_K_kJ_mol": {"ωB97M-V": -103.0, "PW6B95-D3(BJ)": -104.9, "PBE0-D3(BJ)": -113.9, "r²SCAN-D4": -131.2, "CCSD(T)": -106.6, "range": "28.2 kJ/mol, 25% of their mean size", "signs": "agree"}, "of_which_zero_point_kJ_mol": 0.4, "entropy_at_298_K_J_mol_K": -151.6, "parting": ["C–H 1.43 Å, order 0.45"], "forming": ["O–H 1.24 Å, order 0.43"], "other_bonds_between_the_two": ["Al–O 1.86 Å, order 0.71"], "charge_on_the_first_reactants_atoms_e": 0.09, "spin_on_them": 0.94, "structure_Å": "Al 0.00 0.00 0.00; C -1.13 -0.42 -1.71; H -2.17 -0.76 -1.62; H -0.95 0.09 -2.67; H -0.10 -1.32 -1.29; C 1.04 1.63 -0.06; H 0.41 2.52 0.06; H 1.79 1.64 0.75; H 1.58 1.73 -1.02; Cl -1.17 -0.47 1.71; O 0.86 -1.56 -0.54; H 0.74 -2.36 -0.01"}], "lowest_complexes_found": [{"what": "the reactants' complex", "enthalpy_over_the_free_reactants_at_298_K_kJ_mol": {"ωB97M-V": -216.7, "PW6B95-D3(BJ)": -221.7, "PBE0-D3(BJ)": -217.6, "r²SCAN-D4": -236.5, "range": "19.8 kJ/mol, 9% of their mean size", "signs": "agree"}, "entropy_at_298_K_J_mol_K": -123.0, "parting": ["C–H 1.09 Å, order 0.95"], "forming": ["O–H 3.11 Å, order 0.00"], "other_bonds_between_the_two": ["Al–O 1.71 Å, order 1.20"], "charge_on_the_first_reactants_atoms_e": 0.25, "spin_on_them": 0.97}]}], "rates": {"°C": [100, 200, 300, 400], "log10_rate_constant_cm3_per_molecule_and_s": {"ωB97M-V": [-9.2, -9.2, -9.1, -9.1], "PW6B95-D3(BJ)": [-9.2, -9.2, -9.1, -9.1], "PBE0-D3(BJ)": [-9.2, -9.2, -9.1, -9.1], "r²SCAN-D4": [-9.2, -9.2, -9.1, -9.1], "CCSD(T)": [-9.2, -9.2, -9.1, -9.1], "range": [0.0, 0.0, 0.0, 0.0]}, "ωB97M-V_log10_chance_per_collision": [0.0, 0.0, 0.0, 0.0], "ωB97M-V_limited_at_300_°C_by": "the reactants' meeting, so this is only a ceiling, and the need to line up can make the real rate far lower", "ωB97M-V_tunnelling_factor_at_the_highest_saddle": [1.0, 1.0, 1.0, 1.0]}, "doubts": ["Some of these results are doubtful; see the notes after them."], "notes_on_the_results": {"doubts": ["Its highest saddle lies below the free reactants in electronic energy, where transition-state theory overstates the rate. No barrier was sought on the way into the complex before it.", "At 100 °C and 1 bar a complex's free energy in ωB97M-V is 93 kJ/mol under both the free reactants' and the products'. So once collisions have cooled it the pair can be held there, and the products may come far more slowly than this rate, which counts only free reactants."]}, "run_times": ["search over shapes, conformers and spins, with the learned potential OrbMol-v2, 4 runs (2 to 10 atoms): 9 to 28 s each on 4 vCPUs (AMD EPYC, Intel Xeon).", "ωB97X-D3(BJ) relaxations and vibrations, and single points in four functionals, in PySCF, 4 runs (2 to 10 atoms): 7 to 287 s each on 4 vCPUs (AMD EPYC).", "search for a reaction's path, with the learned potential OrbMol-v2, 2 runs (12 atoms): 183 to 345 s each on 16 vCPUs (AMD EPYC).", "ωB97X-D3(BJ) saddle search and vibrations, and single points in four functionals, in PySCF (12 atoms): 823 s on 8 vCPUs (AMD EPYC).", "ωB97X-D3(BJ) relaxation of a complex, its vibrations, and single points in four functionals, in PySCF (12 atoms): 309 s on 8 vCPUs (Intel Xeon).", "CCSD(T) in a triple-zeta basis, and MP2 in that and a quadruple-zeta one, in PySCF (12 atoms): 2,902 s on 16 vCPUs (Intel Xeon).", "CCSD(T) in a triple-zeta basis, and MP2 in that and a quadruple-zeta one, in PySCF, 2 runs (9 to 10 atoms): 167 to 431 s each on 8 vCPUs (AMD EPYC).", "CCSD(T) in a triple-zeta basis, and MP2 in that and a quadruple-zeta one, in PySCF, 2 runs (2 to 3 atoms): 5 s each on 4 vCPUs (AMD EPYC)."]}